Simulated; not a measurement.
{"reaction": "Pt(PF3)3 + SiH4 → PtH(SiH3)(PF3)3", "what": "Oxidative addition in the gas: the metal inserts into the Si–H bond of SiH4.", "about": "One reaction of two uncharged molecules in the gas. The first is a precursor for atomic layer or chemical vapour deposition, a fragment of one or the product of its earlier exchanges, and the other a co-reactant, etchant, by-product or radical that it may meet. Such reactions run where doses overlap, and are only analogues of those on a surface. The reaction was listed by rule, so the same pair may react faster in another way, and its molecules may never have been made. Each is taken as a monomer, though some, such as BH3 and many of Al's, dimerise. Formulas show which atoms are joined, and no multiple bonds.", "method": {"program": "PySCF 2.15.1, in Gaussian basis sets with density fitting. Elements beyond Kr have scalar-relativistic core potentials, and lighter ones no relativity.", "search": "The learned potential OrbMol-v2 searched each molecule's shapes, conformers and spins. It sought the path from random guesses with the bonds half made, and by drawing the free molecules together, and followed each saddle down on both sides. Isomers of one complex are taken to interconvert freely.", "structures": "The lowest few forms of each molecule and the lowest path's saddles were relaxed in ωB97X-D3(BJ), in def2-TZVP with def2-SVP on C and H. So were that path's intermediates, and the reactants' complex and the deepest one where the potential binds them by over 34 kJ/mol, in one whole spin. That functional also gave the harmonic vibrations (by finite differences), the dipoles, the Mayer bond orders and the Hirshfeld charges, whose free atoms are spherical, spin-restricted Hartree–Fock ones.", "energies": "Single points on those structures in def2-TZVPD, with no counterpoise correction. ωB97M-V is the main method, and each molecule has the spin that is lowest in it. Open shells are unrestricted, and so is a singlet saddle, pair's complex or molecule with a partly filled d shell, where ωB97X-D3(BJ) finds that lower. Those states were tested for stability only in that functional, from which the others start. The d⁰ molecules of Cr, Ru and Os were tested too, unless a doubt says otherwise, but are taken as open shells only where all four functionals prefer that by 8 kJ/mol or more, since exact exchange favours it. Other singlet molecules are restricted and untested. r²SCAN has no exact exchange, and usually puts barriers too low. Spin–orbit coupling is left out, but for the levels of free O, OH and halogen atoms, which are from separate first-order PBE0 runs in our DFT code.", "thermal_terms": "Ideal gases at 1 bar, of rigid rotors with unscaled harmonic vibrations, each in one conformer. The entropy of modes under about 100 cm⁻¹ is damped by Grimme's formula. All the methods share these terms."}, "known_errors": ["Against measurements on small molecules, ωB97M-V missed three of our five marks. Its reaction enthalpies are off by 7 kJ/mol on average (8%) in 27 cases with no transition metal, which passed, and by 20 (24%) in 14 with one, which missed. Its 16 rates of abstraction are off threefold on average, which passed. Its 12 other rates are off twentyfold, and their changes between like cases by 106%, which missed. The worst are its only two of transition metals: Ti(NMe2)4 with NH3 is ten million times too slow, for no known reason, and Fe(CO)4 with H2, which changes spin, 20,000 times too fast. Its 20 activation energies are off by 7 kJ/mol (42%), which missed. In that order CCSD(T), which lacks that Ti case, is off by 6%, 16%, elevenfold, eightfold and 21%. Four more cases have no calculated rate. Nearly all the rates are of silanes and germanes, and none is of Mo, W, Ru, Rh or Ir, nor of an exchange between centres, a silylation, an addition to an oxo or a transfer of O.", "In 47 random cases with a rate, most of them small, a separate search from other random starts gave one over ten times higher in 1 (2%), by 300,000 times, and over ten times lower in 2.", "DFT refines only the potential's lowest saddle for a stage, unless that fails. "], "molecules": {"Pt(PF3)3": {"spin": "singlet", "charges_e": ["Pt -0.03"], "dipole_D": 0.01, "symmetry_number": 6}, "SiH4": {"spin": "singlet", "reacting_bonds": ["Si–H 1.48 Å, order 0.96"], "charges_e": ["Si +0.29"], "dipole_D": 0.0, "symmetry_number": 12}, "PtH(SiH3)(PF3)3": {"spin": "singlet", "reacting_bonds": ["Pt–Si 2.44 Å, order 0.61", "Pt–H 1.63 Å, order 0.72"], "charges_e": ["Pt +0.05"], "dipole_D": 0.55, "symmetry_number": 3}}, "the_parted_bond_in_the_product": "Si–H 4.07 Å, order 0.13", "reaction_enthalpy_at_298_K_kJ_mol": {"ωB97M-V": -45.8, "PW6B95-D3(BJ)": -30.2, "PBE0-D3(BJ)": -53.1, "r²SCAN-D4": -53.8, "range": "23.6 kJ/mol, 52% of their mean size", "signs": "agree"}, "of_which_zero_point_kJ_mol": 8.5, "reaction_entropy_at_298_K_J_mol_K": -160.1, "ωB97M-V_reaction_free_energy_at_1_bar_kJ_mol": {"100 °C": 14.2, "200 °C": 30.3, "300 °C": 46.2, "400 °C": 62.0}, "paths": [{"whole_spin": "singlet", "tries": 216, "path": "The lowest found, which DFT didn't confirm whole, so it has no rate. A lower one may exist.", "another_search": "Those tries were in two searches, of which the other found no path.", "stages": [{"no_barrier": "On the potential the free reactants can fall together into an intermediate with both the old and the new bonds with no barrier. ωB97X-D3(BJ) single points at 24 places on that approach, from +5 to -47 kJ/mol over those molecules in their lowest spins, show none over 4 kJ/mol, though one between two of them wouldn't show, and that functional and basis tend to bind more than ωB97M-V does."}, {"no_saddle_in_DFT": "The potential has one between an intermediate with both the old and the new bonds and the product. DFT converged one from it, but its descents didn't reach those minima.", "electronic_energy_of_the_potentials_saddle_over_the_free_reactants_kJ_mol": {"ωB97M-V": -29.0, "PW6B95-D3(BJ)": -13.4, "PBE0-D3(BJ)": -30.4, "r²SCAN-D4": -29.7, "range": "17.0 kJ/mol, 66% of their mean size", "signs": "agree"}}]}], "run_times": ["search over shapes, conformers and spins, with the learned potential OrbMol-v2, 3 runs (5 to 18 atoms): 13 to 58 s each on 4 vCPUs (AMD EPYC, Intel Xeon).", "ωB97X-D3(BJ) relaxations and vibrations, and single points in four functionals, in PySCF, 2 runs (13 to 18 atoms): 1,289 to 4,650 s each on 32 vCPUs (AMD EPYC).", "ωB97X-D3(BJ) relaxations and vibrations, and single points in four functionals, in PySCF (5 atoms): 24 s on 4 vCPUs (AMD EPYC).", "search for a reaction's path, with the learned potential OrbMol-v2, 2 runs (18 atoms): 391 to 549 s each on 16 vCPUs (Intel Xeon).", "ωB97X-D3(BJ) single points along a path, in PySCF (18 atoms): 2,911 s on 32 vCPUs (AMD EPYC).", "ωB97X-D3(BJ) saddle search and vibrations, and single points in four functionals, in PySCF (18 atoms): 8,305 s on 32 vCPUs (AMD EPYC).", "ωB97X-D3(BJ) relaxation of a complex, its vibrations, and single points in four functionals, in PySCF (18 atoms): 3,909 s on 32 vCPUs (AMD EPYC)."]}